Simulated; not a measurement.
{"property": "nucleation of a metal on a surface: a small cluster, flat against heaped", "metal": "Sb", "atoms": 2, "substrate": "4H-SiC(0001), with one H on each top Si atom", "series": ["Sb clusters on 4H-SiC(0001), with one H on each top Si atom, by the number of atoms", "Clusters of 2 atoms on 4H-SiC(0001), with one H on each top Si atom, by the metal", "Clusters of 2 Sb atoms, by the substrate"], "slab": "The slab was cut from the bulk crystal, with 4 bilayers and an H-capped back. The lowest bilayer and its H are held. Its cell has 120 atoms. It ends on a hexagonally stacked bilayer, which is one of this polytype's two sorts of terrace.", "method": "Plane-wave PAW DFT, with a dipole correction, a 2×2 k-mesh and 0.03 eV of Gaussian smearing, from which the energies are extrapolated to none. r²SCAN+rVV10 (cutoff 510 eV) chose the structures. PBEsol (510 eV) and rev-vdW-DF2 (510 eV) relaxed those again wherever they give a value, with no wider search. All are on r²SCAN+rVV10's lattice. HSE06+D3(BJ) (510 eV) gives single points on r²SCAN+rVV10's structures. In the DFT code each final energy had a search for lower electronic states with collinear spins, which doesn't try every magnetic order. There is no spin–orbit, zero-point or thermal term, and no vibrations were calculated. The free atom is in each method's lowest state, which needn't be the real atom's.", "search": "The learned potentials PET-MAD-S v1.6.0 and PET-OMat-S v1.0.0 (with D3) and a third one relaxed 350 random, grown and altered starts, and any that split or came within 4.3 Å of its periodic image was dropped. r²SCAN+rVV10 at 450 eV on a 1×1 k-mesh shifted off Γ began to relax 14 of their low structures, and went on with 8, of which 4 had the full settings. A potential also chose some of the relaxations' steps, but every structure here ends on DFT's own forces (at most 0.06 eV/Å, or 0.08 in the other relaxed methods).", "definitions": "A cluster is heaped if an atom sits on top of others, or stands over 1.2 Å above one and clearly further from the slab, so an upright one counts. Any other is called flat, and can be tilted, puckered or even three-dimensional. Either may be a saddle. One under which a bond of the slab has parted counts apart, as reacted. Reactions, alloying and defects weren't searched for. But for their difference, the energies are of the lower of flat and heaped, and a positive binding is a gain.", "known_errors": "This method missed our own marks against measurements. In r²SCAN+rVV10, dimers' binding on metals had a median error of 47% (0.09 eV; always guessing the measured median gives 34%), too strong in 6 of 14, with the right sign in 10 of 11 changes over 0.1 eV. Lone atoms' binding, nearly all on metals, had a median error of 26% (0.53 eV; always guessing the measured median gives 15%), too strong in 21 of 26, with the right sign in 48 of 62 changes over 0.1 eV. Whether the flat cluster of six is the lower gave the observed wetting in 50 of 59 pairs, and wrongly said 'wets' in 9 and 'does not wet' in 0, while guessing that metals alone are wetted gets 50. No nitride, silica or passivated face was among these. A search of twice the effort from another seed, on 25 random pairs of this sort, ended over 0.1 eV lower for 8 of 129 structures and as much higher for 1 (by at most 1.2 eV, or 11% of that one's binding against free atoms). It found 6 forms that the first hadn't, and missed 3. With a denser mesh (and a metal one layer thicker) or a wider sheet, the binding per atom of 12 clusters of four against free atoms moved by at most 0.09 eV (2%). Heaped less flat moved by at most 0.11 eV (10% of its mean size), but for one case whose new search missed the lowest heap, by 2.0 eV.", "doubts": ["Some of these results are doubtful; see the notes after them."], "energies_eV": {"heaped less flat, for the whole cluster (positive if flat is lower)": {"r²SCAN+rVV10": 0.03, "PBEsol": 0.0, "rev-vdW-DF2": 0.03, "HSE06+D3(BJ)": 0.08}, "binding per atom, against lone adatoms": {"r²SCAN+rVV10": 1.38, "PBEsol": 1.72, "rev-vdW-DF2": 1.62, "HSE06+D3(BJ)": 1.34}, "binding of the last atom, against a lone adatom": {"r²SCAN+rVV10": 2.77, "PBEsol": 3.43, "rev-vdW-DF2": 3.23, "HSE06+D3(BJ)": 2.68}, "binding per atom, against free atoms": {"r²SCAN+rVV10": 1.52, "PBEsol": 1.78, "rev-vdW-DF2": 1.78, "HSE06+D3(BJ)": 1.61}}, "agreement_on_the_sign": {"heaped less flat, for the whole cluster (positive if flat is lower)": "too close to tell, as a value is within 0.05 eV of zero", "binding per atom, against lone adatoms": "all 4 methods agree"}, "structures_in_r²SCAN+rVV10": {"surface_cell_ang": [[10.65, 0.0], [-5.33, 9.22]], "flat": {"shape": "a line", "raised_atoms": 0, "distances_between_neighbours_ang": [2.48], "each_atom's_nearest_in_the_slab_ang": ["H 3.32", "H 3.23"], "heights_over_the_clean_slab's_highest_atom_but_H_ang": [4.48, 4.65], "largest_move_of_a_slab_atom_but_H_ang": 0.01, "bader_charge_e": 0.03, "atoms'_Hirshfeld_moments_muB": [0.0, 0.0], "moment_of_the_cell_muB": 0.0, "highest_filled_and_lowest_empty_level_on_the_mesh_from_the_vacuum_eV": [-5.95, -3.55], "binding_within_the_cluster_lifted_off_and_frozen_eV": 2.83, "binding_of_that_frozen_cluster_to_the_slab_eV": 0.22, "distance_to_its_periodic_image_ang": 8.3, "atoms_from_its_middle_ang": ["Sb 1.20 0.28 -0.08", "Sb -1.20 -0.28 0.08"], "nearest_slab_atoms_ang": ["H -1.70 0.16 -3.08", "H 0.97 1.70 -3.07", "H 0.97 -1.38 -3.08"]}, "heaped": {"shape": "a line", "raised_atoms": 1, "distances_between_neighbours_ang": [2.48], "each_atom's_nearest_in_the_slab_ang": ["H 4.22", "H 3.26"], "heights_over_the_clean_slab's_highest_atom_but_H_ang": [5.68, 4.35], "largest_move_of_a_slab_atom_but_H_ang": 0.0, "bader_charge_e": 0.02, "atoms'_Hirshfeld_moments_muB": [0.0, 0.0], "moment_of_the_cell_muB": 0.0, "highest_filled_and_lowest_empty_level_on_the_mesh_from_the_vacuum_eV": [-5.99, -3.51], "binding_within_the_cluster_lifted_off_and_frozen_eV": 2.83, "binding_of_that_frozen_cluster_to_the_slab_eV": 0.19, "distance_to_its_periodic_image_ang": 8.7, "atoms_from_its_middle_ang": ["Sb 1.04 -0.09 0.66", "Sb -1.04 0.09 -0.66"], "nearest_slab_atoms_ang": ["H 0.52 -0.02 -3.53", "H -2.14 1.52 -3.52", "H -2.14 -1.55 -3.52"]}}, "states_in_HSE06+D3(BJ)": {"flat": {"moment_of_the_cell_muB": 0.0, "highest_filled_and_lowest_empty_level_on_the_mesh_from_the_vacuum_eV": [-6.14, -3.3]}, "heaped": {"moment_of_the_cell_muB": 0.0, "highest_filled_and_lowest_empty_level_on_the_mesh_from_the_vacuum_eV": [-6.18, -3.27]}, "clean slab": {"band_edges_from_the_vacuum_on_a_3x3_mesh_through_Gamma_eV": [-6.5, -3.08]}, "D3's_part_of_heaped_less_flat_which_can_jump_with_coordination_eV": 0.09}, "lone_adatom": {"binding_against_the_free_atom_eV": {"r²SCAN+rVV10": 0.14, "PBEsol": 0.07, "rev-vdW-DF2": 0.16, "HSE06+D3(BJ)": 0.27}, "in_r²SCAN+rVV10": {"each_atom's_nearest_in_the_slab_ang": ["H 3.32"], "heights_over_the_clean_slab's_highest_atom_but_H_ang": [4.3], "largest_move_of_a_slab_atom_but_H_ang": 0.0, "bader_charge_e": 0.02, "atoms'_Hirshfeld_moments_muB": [2.8], "moment_of_the_cell_muB": 3.0, "highest_filled_and_lowest_empty_level_on_the_mesh_from_the_vacuum_eV": [-5.68, -3.35]}}, "free_atom's_unpaired_electrons": {"r²SCAN+rVV10": 3.0, "PBEsol": 3.0, "rev-vdW-DF2": 3.0, "HSE06+D3(BJ)": 3.0}, "clean_slab_in_r²SCAN+rVV10": {"band_edges_from_the_vacuum_on_a_3x3_mesh_through_Gamma_eV": [-6.13, -3.29]}, "notes_on_the_results": {"doubts": ["With 1 Sb a reacted structure lies lower in r²SCAN+rVV10, so the intact ones that the energies use are only metastable."]}, "run_times": ["relaxations with a learned potential, and not DFT, 6 runs (121 to 122 atoms): 1 to 7 s each on one shared H100.", "search for a cluster's structures on the learned potential PET-MAD-S v1.6.0, 2 runs (121 to 122 atoms): 381 to 697 s each on 8 vCPUs (AMD EPYC).", "search for a cluster's structures on the learned potential PET-OMat-S v1.0.0, 2 runs (121 to 122 atoms): 191 to 429 s each on 8 vCPUs (AMD EPYC, Intel Xeon).", "r²SCAN+rVV10 points of a first look at a cluster, in the DFT code, 9 runs (121 to 122 atoms): 11 to 21 s each on one H100.", "r²SCAN+rVV10 points of a first look at a cluster (first steps chosen on PET-MAD-S v1.6.0, corrected to them), in the DFT code, 6 runs (121 to 122 atoms): 17 to 35 s each on one H100.", "r²SCAN+rVV10 points of a first look at a cluster (first steps chosen on PET-OMat-S v1.0.0, corrected to them), in the DFT code, 10 runs (121 to 122 atoms): 18 to 45 s each on one H100.", "r²SCAN+rVV10 points that relax a cluster (first steps chosen on PET-OMat-S v1.0.0, corrected to them), in the DFT code, 2 runs (121 to 122 atoms): 18 to 19 s each on one H100.", "r²SCAN+rVV10 points that relax a cluster, with the search for lower states, in the DFT code, 4 runs (121 to 122 atoms): 22 to 32 s each on one H100.", "r²SCAN+rVV10 points that relax a cluster, with the search for lower states (first steps chosen on PET-OMat-S v1.0.0, corrected to them), in the DFT code, 2 runs (122 atoms): 27 to 29 s each on one H100.", "PBEsol points that relax a cluster, with the search for lower states, in the DFT code, 2 runs (121 to 122 atoms): 16 to 21 s each on one H100.", "rev-vdW-DF2 points that relax a cluster, with the search for lower states, in the DFT code, 2 runs (121 to 122 atoms): 31 to 34 s each on one H100.", "HSE06+D3(BJ) single point of a cluster on its slab, with the search for lower states, in the DFT code, 3 runs (121 to 122 atoms): 45 to 71 s each on one H100.", "r²SCAN+rVV10 single points of a cluster lifted off its slab, with the search for lower states, in the DFT code, 2 runs (2 atoms): 10 to 24 s each on one H100.", "PBEsol points that relax a cluster, with the search for lower states (first steps chosen on PET-OMat-S v1.0.0, corrected to them), in the DFT code (122 atoms): 27 s on one H100.", "rev-vdW-DF2 points that relax a cluster, with the search for lower states (first steps chosen on PET-OMat-S v1.0.0, corrected to them), in the DFT code (122 atoms): 29 s on one H100.", "r²SCAN+rVV10 relaxation of a clean slab (120 atoms): 79 s on 16 vCPUs (AMD EPYC).", "test of whether clusters break a slab's bonds, on the learned potential PET-MAD-S v1.6.0 (124 atoms): 197 s on 4 vCPUs (AMD EPYC).", "test of whether clusters break a slab's bonds, on the learned potential PET-OMat-S v1.0.0 (124 atoms): 165 s on 4 vCPUs (AMD EPYC).", "drawing of a cluster's random starts, 14 runs (121 to 126 atoms): 2 to 4 s each on 4 vCPUs (AMD EPYC, Intel Xeon).", "r²SCAN+rVV10 points that relax a cluster (first steps chosen on PET-MAD-S v1.6.0, corrected to them), in the DFT code (121 atoms): 19 s on one H100.", "r²SCAN+rVV10 points that relax a cluster, with the search for lower states (first steps chosen on PET-MAD-S v1.6.0, corrected to them), in the DFT code (121 atoms): 25 s on one H100.", "PBEsol relaxation of a clean slab, 2 runs (120 atoms): 12 to 90 s each on 16 vCPUs (AMD EPYC).", "rev-vdW-DF2 relaxation of a clean slab, 2 runs (120 atoms): 23 to 136 s each on 16 vCPUs (AMD EPYC).", "r²SCAN+rVV10 single point of a clean slab, with the search for lower states, in the DFT code (120 atoms): 78 s on 16 vCPUs (AMD EPYC).", "r²SCAN+rVV10 states of a free atom in the DFT code (1 atoms): 122 s on 8 vCPUs (AMD EPYC).", "r²SCAN+rVV10 single point of a clean slab, for its band edges, in the DFT code (120 atoms): 10 s on one H200.", "PBEsol single point of a clean slab, with the search for lower states, in the DFT code (120 atoms): 57 s on 16 vCPUs (AMD EPYC).", "PBEsol states of a free atom in the DFT code (1 atoms): 46 s on 8 vCPUs (Intel Xeon).", "rev-vdW-DF2 single point of a clean slab, with the search for lower states, in the DFT code (120 atoms): 67 s on 16 vCPUs (AMD EPYC).", "rev-vdW-DF2 states of a free atom in the DFT code (1 atoms): 109 s on 8 vCPUs (Intel Xeon).", "HSE06+D3(BJ) single point of a clean slab, with the search for lower states, in the DFT code (120 atoms): 38 s on one H200.", "HSE06+D3(BJ) states of a free atom in the DFT code (1 atoms): 38 s on 8 vCPUs (Intel Xeon).", "HSE06+D3(BJ) single point of a clean slab, for its band edges, in the DFT code (120 atoms): 13 s on one H200."]}